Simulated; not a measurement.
{"formula": "Sr2EuTl3", "space_group": "P4/mmm", "property": "plasma frequency and Fermi velocity", "method": {"name": "r²SCAN", "program": "The DFT code and BoltzTraP2 26.3.1", "known_error": "In our tests on 28 metals, its plasma frequencies missed the measured ones by 13% in the median and were mostly too high, most of all in the magnets Fe and FeSn, at 1.7 and 2.6 times the measured."}, "notes": ["BoltzTraP2 interpolated the bands from 1686 irreducible k-points. The sums over the Fermi surface are at 300 K, without spin–orbit coupling, averaged over magnetic domains. The plasma frequency is Drude's, unscreened. All electrons are taken to have one mean free path λ, which isn't calculated. Correlations that make electrons heavier are left out.", "These are the figures of the magnetic order that is given, and can change much with that order.", "The remaining notes are on the crystal's structure and ground state.", "r²SCAN puts Eu's filled 4f levels too high, which narrows the gap of a compound of divalent Eu or closes it, and its volume can be 5% too small.", "r²SCAN can choose the wrong magnetic order in a metal."], "values": {"plasma_frequency_eV": 4.53, "rms_fermi_velocity_1e5_m_per_s": 6.64, "resistivity_times_mean_free_path_1e-16_ohm_m2": 16.8, "lowest_plasma_frequency_eV": 4.35, "highest_plasma_frequency_eV": 4.61, "resistivity_times_mean_free_path_along_best_axis_1e-16_ohm_m2": 16.7, "resistivity_times_mean_free_path_along_worst_axis_1e-16_ohm_m2": 17.1}, "structure": {"cell": {"a": 4.024, "c": 12.111}, "sites": [["Sr", "2g", 0, 0, 0.3295], ["Eu", "1a", 0, 0, 0], ["Tl", "1d", 0.5, 0.5, 0.5], ["Tl", "2h", 0.5, 0.5, 0.1586]], "relaxed_in": "r²SCAN", "starting_structure": "a guess, made by putting other elements into another crystal's structure, and relaxing or resizing it with learned potentials"}, "ground_state": {"method": "r²SCAN", "program": "dft", "energy_above_hull_meV_per_atom": 2, "magnetic_order": "antiferromagnetic"}, "notes_on_the_results": {"notes": ["The plasma frequency is 4.61 eV in the ab plane and 4.35 along c, with a root mean square of 4.53. On their own k-mesh, these sums have 0.58 states per eV and atom at the Fermi level.", "The resistivity times λ is 16.7 × 10⁻¹⁶ Ω m² in the ab plane and 17.1 along c, with a harmonic mean of 16.8."]}, "run_times": {"this_property": ["r²SCAN single point with band energies, 10 runs (12 atoms, 216 k-points, spin-polarised): from 16 s (bands at 46 k-points) to 1.9 min (bands at 843 k-points) on 16 vCPUs, summing to 9.8 min.", "BoltzTraP2, band interpolation and Boltzmann transport, 5 runs (12 atoms, 32 bands): from 21 s (108 irreducible k-points) to 52 s (1,686 irreducible k-points) on 4 vCPUs (AMD EPYC), summing to 2.5 min.", "Together these used 2.8 vCPU-hours."]}}